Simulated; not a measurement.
{"formula": "Mo5N6", "space_group": "P6_3/mcm", "property": "orbital make-up of the electronic states", "method": {"name": "r²SCAN, with Löwdin's projections of the states", "program": "our DFT code", "known_error": "In our tests on 61 crystals, our DFT code and VASP agreed within 0.05 eV on a centre and 1 point on a share nine times in ten, but another choice of orbitals often changes a share by 10 to 60% of itself, and typically moves a centre by 0.1 eV, or by 0.3 for an early metal's d and 0.7 for a metal's p."}, "notes": ["Our DFT code projects the states on free atoms' orbitals, made orthogonal by Löwdin's method, and our own script averages over energy, so counts and shares are approximate.", "A shell's centre is the mean energy of the middle 80% of its filled states, over all its element's atoms, and its marks are the means around their 10% and 90% points. Its count includes its share of the bonds, so a formally empty shell has one too.", "What a shell has below the lowest energy that is counted, as in the 2s bands of N, O and F, is left out, so its count can be short.", "Energies are from the Fermi level, and states are counted down to −12 eV. A shell may have gaps between its marks, so its centre is a mean and needn't be a level. Weight in a distant band can pull a mark far out, and the centre too.", "Densities of states are of both spins, and are converged to about 5%, except beside narrow peaks and in dips. Those at the Fermi level are averaged over about 0.1 eV, so beside a steep edge they take in its tail.", "The rest of the states lies in shells that aren't named, such as most elements' outer s, or in no orbital, as between the atoms. Most metals' empty p shells aren't projected on, so their neighbours' counts and shares take in part of that weight."], "values": {"filled_shells": {"Mo 4d": {"electrons_per_atom": 4.3, "centre_eV": -4.17, "lower_mark_eV": -7.6, "upper_mark_eV": -1.1}, "N 2p": {"electrons_per_atom": 4.0, "centre_eV": -5.35, "lower_mark_eV": -7.7, "upper_mark_eV": -2.8}}, "states_at_the_fermi_level_per_eV_per_atom": 0.083, "mean_states_per_eV_per_atom_in_ranges_from_the_fermi_level": {"−1.5 to 0 eV": 0.36, "−0.3 to 0 eV": 0.11, "0 to 0.3 eV": 0.082, "0 to 1.5 eV": 0.38}, "shares_at_the_fermi_level_percent": {"Mo 4d": 79, "N 2p": 18, "the rest": 3}, "states_at_the_fermi_level_per_eV_per_atom_of_its_element": {"Mo 4d": 0.14, "N 2p": 0.028}}, "structure": {"cell": {"a": 4.878, "c": 11.124}, "sites": [["Mo", "2a", 0, 0, 0.25], ["Mo", "4c", "1/3", "2/3", 0.25], ["Mo", "4d", "1/3", "2/3", 0], ["N", "12k", 0.3337, 0, 0.1311]], "relaxed_in": "r²SCAN", "starting_structure": "a guess, made by putting other elements into another crystal's structure, and relaxing or resizing it with learned potentials"}, "ground_state": {"method": "r²SCAN", "program": "our DFT code", "energy_above_hull_meV_per_atom": 0, "magnetic_order": "none"}, "notes_on_the_results": {"notes": ["Within 1.5 eV of the Fermi level the density of states, per eV and atom and averaged over about 0.1 eV, is highest (0.99) at −1.20 eV. It stays above half of that from −1.38 to −0.98 eV. Within 1.5 eV of the Fermi level it is lowest (0.069) at +0.05 eV."]}, "run_times": {"this_property": ["Our DFT code, r²SCAN single point with density of states (22 atoms, 324 k-points, 1,536-point k-mesh for the density of states): 31 s on 16 vCPUs (AMD EPYC)."]}}